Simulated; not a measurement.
{"formula": "Ba3Rh2WO9", "space_group": "P6_3/mmc", "property": "elastic stiffness", "method": {"name": "r²SCAN, from the stresses under strains of about 1% with the atoms relaxed, at 0 K", "program": "dft", "known_error": "In our tests of r²SCAN on semiconductors and insulators without moments, the bulk modulus was typically 6% from the measured one (167 crystals), and the shear modulus 4%, mostly too high (57)."}, "notes": ["The constants are the independent ones, in Voigt's notation, with x along a and y in the plane of a and b.", "The first three moduli are a polycrystal's, as Hill's means of Reuss's and Voigt's bounds, and they give the sound speeds and the Debye temperature. The hydrostatic bulk modulus is a single crystal's, in the limit of zero pressure. The minimum conductivity is Cahill's estimate of what vibrations alone would carry in the same solid fully disordered, at high temperature, and isn't the crystal's.", "An elastically stable crystal can still have unstable vibrations.", "The values leave out spin–orbit coupling.", "The remaining notes are on the crystal's structure and ground state.", "In our tests on compounds of Rh, Ir, Pd, Pt or Au with oxygen or a halogen, the gap in r²SCAN was typically 30 to 50% narrower than HSE06's, which may itself be too wide."], "values": {"bulk_modulus_GPa": 144, "shear_modulus_GPa": 62.7, "young_modulus_GPa": 164, "poisson_ratio": 0.31, "elastically_stable": true, "elastic_constants_GPa": {"C11": 233, "C12": 91.3, "C13": 99.6, "C33": 250, "C44": 52.3}, "density_g_per_cm3": 7.7, "hydrostatic_bulk_modulus_GPa": 144, "bulk_modulus_bounds_GPa": [144, 144], "shear_modulus_bounds_GPa": [62.0, 63.4], "universal_anisotropy_index": 0.12, "bulk_over_shear_modulus": 2.3, "young_moduli_along_x_y_z_GPa": [179, 179, 189], "linear_compressibilities_along_x_y_z_per_TPa": [2.46, 2.46, 2.04], "longitudinal_sound_speed_km_per_s": 5.44, "transverse_sound_speed_km_per_s": 2.85, "mean_sound_speed_km_per_s": 3.19, "debye_temperature_K": 398, "minimum_lattice_thermal_conductivity_W_per_m_K": 1.1}, "structure": {"cell": {"a": 5.728, "c": 14.348}, "sites": [["Ba", "2b", 0, 0, 0.25], ["Ba", "4f", "1/3", "2/3", 0.0986], ["Rh", "4f", "1/3", "2/3", 0.6563], ["W", "2a", 0, 0, 0], ["O", "6h", 0.5152, 0.0304, 0.25], ["O", "12k", 0.1586, 0.3172, 0.5766]], "relaxed_in": "r²SCAN", "starting_structure": "a guess, made by putting other elements into another crystal's structure, and relaxing or resizing it with learned potentials"}, "ground_state": {"method": "r²SCAN", "program": "dft", "energy_above_hull_meV_per_atom": 0, "magnetic_order": "none"}, "run_times": {"this_property": ["r²SCAN relaxation in a fixed cell for the elastic constants, 5 runs (30 atoms, 50 k-points): from 12 s to 40 s (both of those: 6 steps) on 16 vCPUs, summing to 1.9 min."]}}